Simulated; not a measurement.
{"step": "Ni(C2H5)Cl* → NiCl* + C2H5*", "face": "NiAl(100)", "method": "r²SCAN+rVV10 single points in two plane-wave PAW programs, our DFT code and VASP 6.6.1 (at 600 eV, mostly on its GW or hard potentials, with real-space projectors and from a rough start in RPBE), on a saddle and the minima on its two sides, as rev-vdW-DF2 made them from a learned potential's path. They share the slab of 84 atoms, the k-mesh and the smearing. Both values are without spin, so that they can be compared. rev-vdW-DF2 found no moment at the saddle, though r²SCAN may have a lower, magnetic state. The minima needn't be the lowest states of the reactants and products, and a star marks what is adsorbed. This tests the programs, and says nothing of the functional's own error.", "bonded": {"before": "Ni to 4 Al and 1 Ni; C to 1 Al; Cl to 1 Al", "top": "Ni to 4 Al and 1 Ni; C to 2 Al; Cl to 1 Al", "after": "Ni to 4 Al and 1 Ni; C to 1 Al; Cl to 1 Al"}, "top_above_the_minimum_before_it_eV": {"our DFT code": 0.586, "VASP": 0.578, "difference": "0.008 eV, 1.4% of their mean size"}, "top_above_the_minimum_after_it_eV": {"our DFT code": 0.575, "VASP": 0.572, "difference": "0.003 eV, 0.5% of their mean size"}, "run_times": ["r²SCAN+rVV10 single point on a slab in our DFT code, with a search for lower electronic states, 3 runs (93 atoms): 178 to 332 s each on 16 vCPUs (AMD EPYC, Intel Xeon)."]}